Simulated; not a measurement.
{"reaction": "Ru(Me-amd)2(CO)2 + HN(CH3)2 → Ru(N(CH3)2)(Me-amd)(CO)2 + HMe-amd", "what": "Protolysis in the gas: the N(CH3)2 of HN(CH3)2 takes the place of Me-amd on Ru, and that leaves with its H.", "abbreviations": {"HMe-amd": "N,N'-dimethylacetamidine, C4H10N2", "Me-amd": "N,N'-dimethylacetamidinate, C4H9N2"}, "about": "One reaction of two uncharged molecules in the gas. The first is a precursor for atomic layer or chemical vapour deposition, a fragment of one or the product of its earlier exchanges, and the other a co-reactant, etchant, by-product or radical that it may meet. Such reactions run where doses overlap, and are only analogues of those on a surface. The reaction was listed by rule, so the same pair may react faster in another way, and its molecules may never have been made. Each is taken as a monomer, though some, such as BH3 and many of Al's, dimerise. Formulas show which atoms are joined, and no multiple bonds.", "method": {"program": "PySCF 2.15.1, in Gaussian basis sets with density fitting. Elements beyond Kr have scalar-relativistic core potentials, and lighter ones no relativity.", "search": "The learned potential OrbMol-v2 searched each molecule's shapes, conformers and spins. It sought the path from random guesses with the bonds half made, and by drawing the free molecules together, and followed each saddle down on both sides. Isomers of one complex are taken to interconvert freely.", "structures": "The lowest few forms of each molecule and the lowest path's saddles were relaxed in ωB97X-D3(BJ), in def2-TZVP with def2-SVP on C and H. So were that path's intermediates, and the reactants' complex and the deepest one where the potential binds them by over 34 kJ/mol, in one whole spin. That functional also gave the harmonic vibrations (by finite differences), the dipoles, the Mayer bond orders and the Hirshfeld charges, whose free atoms are spherical, spin-restricted Hartree–Fock ones. A structure that is marked as repeated is ωB97X-V's instead, as are its vibrations.", "energies": "Single points on those structures in def2-TZVPD, with no counterpoise correction. ωB97M-V is the main method, and each molecule has the spin that is lowest in it. Open shells are unrestricted, and so is a singlet saddle, pair's complex or molecule with a partly filled d shell, where ωB97X-D3(BJ) finds that lower. Those states were tested for stability only in that functional, from which the others start. The d⁰ molecules of Cr, Ru and Os were tested too, unless a doubt says otherwise, but are taken as open shells only where all four functionals prefer that by 8 kJ/mol or more, since exact exchange favours it. Other singlet molecules are restricted and untested. r²SCAN has no exact exchange, and usually puts barriers too low. Spin–orbit coupling is left out, but for the levels of free O, OH and halogen atoms, which are from separate first-order PBE0 runs in our DFT code.", "thermal_terms": "Ideal gases at 1 bar, of rigid rotors with unscaled harmonic vibrations, each in one conformer. The entropy of modes under about 100 cm⁻¹ is damped by Grimme's formula. All the methods share these terms.", "rates": "Transition-state theory from the free reactants over each saddle, with Eckart's tunnelling. That is in series with their meeting, as hard spheres 5 Å across, and with the products' parting, by detailed balance with such a meeting (or for a single product, with its falling apart at kT/h). They're forward rates, in the limit of high pressure, with any complex in a steady state. An error of 10 kJ/mol changes one eightfold at 300 °C. The shared entropies' error can be tenfold too, and isn't in the spread."}, "known_errors": ["Against measurements on small molecules, ωB97M-V missed three of our five marks. Its reaction enthalpies are off by 7 kJ/mol on average (8%) in 27 cases with no transition metal, which passed, and by 20 (24%) in 14 with one, which missed. Its 16 rates of abstraction are off threefold on average, which passed. Its 12 other rates are off twentyfold, and their changes between like cases by 106%, which missed. The worst are its only two of transition metals: Ti(NMe2)4 with NH3 is ten million times too slow, for no known reason, and Fe(CO)4 with H2, which changes spin, 20,000 times too fast. Its 20 activation energies are off by 7 kJ/mol (42%), which missed. In that order CCSD(T), which lacks that Ti case, is off by 6%, 16%, elevenfold, eightfold and 21%. Four more cases have no calculated rate. Nearly all the rates are of silanes and germanes, and none is of Mo, W, Ru, Rh or Ir, nor of an exchange between centres, a silylation, an addition to an oxo or a transfer of O.", "In 47 random cases with a rate, most of them small, a separate search from other random starts gave one over ten times higher in 1 (2%), by 300,000 times, and over ten times lower in 2.", "DFT refines only the potential's lowest saddle for a stage, unless that fails. "], "molecules": {"Ru(Me-amd)2(CO)2": {"spin": "singlet", "reacting_bonds": ["Ru–N 2.09 Å, order 0.52; summed over that group's 2 donor atoms, 1.02"], "charges_e": ["Ru +0.42"], "dipole_D": 4.55, "symmetry_number": 2}, "HN(CH3)2": {"spin": "singlet", "reacting_bonds": ["H–N 1.01 Å, order 0.98"], "dipole_D": 1.07, "symmetry_number": 1}, "Ru(N(CH3)2)(Me-amd)(CO)2": {"repeated": "So it was repeated in ωB97X-V, which gave any structure and vibrations here. ", "spin": "singlet", "reacting_bonds": ["Ru–N 1.94 Å, order 0.82"], "charges_e": ["Ru +0.42"], "dipole_D": 3.07, "symmetry_number": 1}, "HMe-amd": {"spin": "singlet", "reacting_bonds": ["H–N 1.00 Å, order 0.97"], "dipole_D": 2.53, "symmetry_number": 1}}, "reaction_enthalpy_at_298_K_kJ_mol": {"ωB97M-V": 116.3, "PW6B95-D3(BJ)": 109.2, "PBE0-D3(BJ)": 107.7, "r²SCAN-D4": 95.4, "range": "20.9 kJ/mol, 20% of their mean size", "signs": "agree"}, "of_which_zero_point_kJ_mol": 0.2, "reaction_entropy_at_298_K_J_mol_K": 18.1, "ωB97M-V_reaction_free_energy_at_1_bar_kJ_mol": {"100 °C": 108.5, "200 °C": 104.8, "300 °C": 100.9, "400 °C": 96.6}, "paths": [{"whole_spin": "singlet", "tries": 88, "path": "The lowest found. A lower one may exist.", "stages": [{"saddle_between": "the reactants' complex and the products' complex, by descents on the potential, whose saddle is like this one", "imaginary_mode_cm-1": "840i", "enthalpy_over_the_free_reactants_at_298_K_kJ_mol": {"ωB97M-V": -35.3, "PW6B95-D3(BJ)": -24.1, "PBE0-D3(BJ)": -37.5, "r²SCAN-D4": -45.2, "range": "21.1 kJ/mol, 59% of their mean size", "signs": "agree"}, "of_which_zero_point_kJ_mol": -1.4, "entropy_at_298_K_J_mol_K": -214.2, "parting": ["Ru–N 2.16 Å, order 0.42", "H–N 1.35 Å, order 0.46"], "forming": ["Ru–N 2.10 Å, order 0.55", "H–N 1.21 Å, order 0.58"], "charge_on_the_first_reactants_atoms_e": 0.05, "structure_Å": "Ru 0.00 0.00 0.00; C -1.77 2.30 1.09; H -1.04 2.77 0.42; H -2.75 2.33 0.57; H -1.85 2.94 1.99; N -1.34 0.95 1.40; C -1.97 0.29 2.36; C -3.16 0.92 3.06; H -2.83 1.77 3.67; H -3.67 0.21 3.71; H -3.88 1.31 2.32; N -1.54 -0.91 2.71; C -2.16 -1.73 3.72; H -3.19 -2.04 3.45; H -1.57 -2.65 3.82; H -2.20 -1.26 4.72; C -1.54 1.88 -2.31; H -1.78 1.61 -3.36; H -2.35 2.54 -1.94; H -0.62 2.47 -2.33; N -1.33 0.72 -1.48; C -2.18 -0.28 -1.34; C -3.54 -0.36 -1.96; H -3.68 -1.32 -2.48; H -4.31 -0.31 -1.17; H -3.72 0.45 -2.68; N -1.68 -1.21 -0.53; C -2.47 -2.31 -0.03; H -2.89 -2.92 -0.85; H -1.83 -2.96 0.58; H -3.30 -1.98 0.62; C 1.25 1.36 0.22; O 1.99 2.24 0.32; C 1.05 -0.82 -1.31; O 1.67 -1.30 -2.15; C 1.65 -0.56 2.51; H 2.63 -0.33 2.04; H 1.22 0.39 2.88; H 1.83 -1.21 3.38; N 0.72 -1.18 1.58; H -0.48 -1.19 2.20; C 1.20 -2.50 1.18; H 1.34 -3.15 2.07; H 2.18 -2.45 0.66; H 0.48 -2.98 0.51"}], "lowest_complexes_found": [{"what": "the reactants' complex", "enthalpy_over_the_free_reactants_at_298_K_kJ_mol": {"ωB97M-V": -45.4, "PW6B95-D3(BJ)": -35.2, "PBE0-D3(BJ)": -41.3, "r²SCAN-D4": -42.6, "range": "10.2 kJ/mol, 25% of their mean size", "signs": "agree"}, "entropy_at_298_K_J_mol_K": -202.5, "parting": ["Ru–N 2.09 Å, order 0.49; summed over that group's 2 donor atoms, 0.55", "H–N 1.04 Å, order 0.87"], "forming": ["Ru–N 2.18 Å, order 0.40", "H–N 1.76 Å, order 0.13"], "charge_on_the_first_reactants_atoms_e": -0.12}]}], "rates": {"°C": [100, 200, 300, 400], "log10_rate_constant_cm3_per_molecule_and_s": {"ωB97M-V": [-24.8, -21.1, -18.7, -16.9], "PW6B95-D3(BJ)": [-23.7, -20.3, -18.0, -16.4], "PBE0-D3(BJ)": [-23.5, -20.1, -17.9, -16.3], "r²SCAN-D4": [-21.8, -18.8, -16.8, -15.3], "range": [3.0, 2.3, 1.9, 1.6]}, "ωB97M-V_log10_chance_per_collision": [-15.3, -11.7, -9.3, -7.6], "ωB97M-V_limited_at_300_°C_by": "the products' parting, so this is only a ceiling, and the need to line up can make the real rate far lower", "ωB97M-V_tunnelling_factor_at_the_highest_saddle": [1.0, 1.0, 1.0, 1.0]}, "doubts": ["Some of these results are doubtful; see the notes after them."], "notes_on_the_results": {"doubts": ["Its highest saddle lies below the free reactants in electronic energy, where transition-state theory overstates the rate. No barrier was sought on the way into the complex before it."]}, "run_times": ["search over shapes, conformers and spins, with the learned potential OrbMol-v2, 2 runs (29 to 35 atoms): 227 to 506 s each on 16 vCPUs (AMD EPYC).", "ωB97X-D3(BJ) relaxations and vibrations, and single points in four functionals, in PySCF (35 atoms): 7,007 s on 32 vCPUs (AMD EPYC).", "search over shapes, conformers and spins, with the learned potential OrbMol-v2, 2 runs (10 to 16 atoms): 25 to 56 s each on 4 vCPUs (AMD EPYC).", "ωB97X-D3(BJ) relaxations and vibrations, and single points in four functionals, in PySCF (10 atoms): 95 s on 4 vCPUs (AMD EPYC).", "ωB97X-D3(BJ) relaxations and vibrations, and single points in four functionals, in PySCF (29 atoms): 11,475 s on 16 vCPUs (Intel Xeon).", "ωB97X-D3(BJ) relaxations and vibrations, and single points in four functionals, in PySCF (16 atoms): 518 s on 8 vCPUs (Intel Xeon).", "search for a reaction's path, with the learned potential OrbMol-v2 (45 atoms): 3,631 s on 16 vCPUs (AMD EPYC).", "ωB97X-D3(BJ) saddle search and vibrations, and single points in four functionals, in PySCF (45 atoms): 11,500 s on 32 vCPUs (AMD EPYC).", "ωB97X-D3(BJ) relaxation of a complex, its vibrations, and single points in four functionals, in PySCF (45 atoms): 22,198 s on 32 vCPUs (AMD EPYC).", "ωB97X-V relaxations and vibrations, and single points in four functionals, in PySCF (29 atoms): 6,849 s on 32 vCPUs (AMD EPYC)."]}